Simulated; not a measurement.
{"material": "Pm-3m Ti₃AlC(110) on Pbcn MgTe₂O₅(001)", "family": "metals on semiconductors and insulators", "design": {"substrate": "MgTe2O5", "film": "Ti3AlC", "fit": 1}, "method": "One abrupt interface between two stoichiometric slabs in vacuum, at 0 K, with the film strained to the substrate. Indices are on the axes of each space group's standard setting. Each crystal was relaxed beforehand in r²SCAN+rVV10 in VASP. The learned potential PET-MAD ranked its faces and endings, and with D3 chose the arrangement, and but for magnetic metals and some other magnets set the film's thinning and inner displacements and each slab's far face, which DFT holds as they are. r²SCAN+rVV10 in our DFT code (PAW, 480 eV, dipole correction) relaxed up to 6 Å on each side of the interface, and the same atoms of each slab alone, for up to three pairs of endings. The values are those of the pair with the highest work of separation less the cost of its two cuts, which is the potential's less what the bare slabs gain in DFT. Band edges are those of the unstrained bulk crystals in HSE06, plus any spin–orbit shift from r²SCAN in VASP, lined up by the atoms' potentials in each slab's middle, and followed to the interface along any field there.", "check_against_measurements": {"summary": "The barriers were compared with published measurements on 249 pairs, whatever face was measured and with a pair's two barriers related by its measured gap, and were 0.45 eV off for electrons and 0.53 for holes (root mean square), with the largest misses on wide gaps. Their differences between two substrates under one metal beat predicting none, though for electrons only narrowly without the gaps of over 5 eV, but those between two metals on one substrate didn't: they were 0.44 eV off against 0.38, though 70% of those measured at 0.2 eV or more had the right sign. The works were compared with those of 62 pairs, mostly from liquid drops on ceramics or glass and then raised by 28% (the median by which the solid metals' calculated surface energies exceed their liquids' measured surface tensions), and were 0.76 J/m² too high on average, most of all on nitrides, SiC and diamond, and their differences were worse than predicting none (1.04 against 0.54 J/m²). The dipole is unchecked. Where two metals' barriers were calculated to differ by 0.65 eV or more, the measured difference was typically a third of that, so a ranking of metals is the calculation's, and may not hold in real contacts. The 25 electron barriers that were calculated at 0.6 eV or less, with 1.5 eV or more for holes, were 0.5 eV too low on average. About a fifth of the library was added after this comparison: most of its magnets, ordered alloys and semimetals, every crystal of over 24 atoms, and those with Pr, Nd or a noble gas. Eleven electron barriers with those metals, seven of them Cr's, were then 0.77 eV off, or 0.43 without Cr on BN, which was 2.2 eV too low. Three more were stopped unfinished.", "properties": {"electron barrier": {"bar": "missed, with an error in a change of substrate of 0.63 eV, against a bar of 0.40 and 1.31 for predicting no change", "least_change_taken_as_resolved": "0.65 eV"}, "hole barrier": {"bar": "missed, with an error in a change of substrate of 0.80 eV, against a bar of 0.40 and 1.71 for predicting no change", "least_change_taken_as_resolved": "0.8 eV"}}, "failed": {"a barrier's change between two metals on one substrate": "an error of 0.44 eV, against a bar of 0.40 and 0.38 for predicting no change", "work of separation": "an error in a change of 1.04 J/m², against a bar of 0.45 and 0.54 for predicting no change"}}, "known_limit": "Against measurements of liquid metals on crystals with a gap, this method's works of separation did worse than predicting no change. They are those of ideal, clean faces, and can be many times the measured ones, above all on diamond, SiC and nitrides.", "warnings": ["Only those faces of MgTe₂O₅ that have small cells were tried, so it may have one of lower energy.", "Nothing tests how far the two crystals would react in time, or whether this interface could be grown. Other faces, endings or oxygen contents can give very different values."], "caution": "Some of these results are doubtful; see the notes after them.", "substrate": {"formula": "MgTe2O5", "space_group": "Pbcn", "lattice_lengths_A": [7.217, 10.587, 5.939], "face": "(001)", "cells_in_the_ending": 1, "outer_planes_before_relaxing": "Te₂O₂, O₂ at 1.1 Å, Mg₂O₂ at 1.5 Å, O₂ at 1.8 Å (the cut goes through a plane of Te₄O₂, and leaves it partly filled, with Te₂O₂)", "on_the_relaxed_bare_face": "each element's outermost atom lies at a depth of 0.0 Å for Te, 0.4 Å for O and 1.5 Å for Mg", "hse06_gap_eV": 3.27, "r2scan_rvv10_gap_without_spin_orbit_coupling_eV": 2.68, "spin_orbit_coupling_included": true, "bare_ionisation_energy_eV": 5.12, "bare_electron_affinity_eV": 1.85}, "film": {"formula": "Ti3AlC", "space_group": "Pm-3m", "lattice_lengths_A": [4.163, 4.163, 4.163], "face": "(110)", "cells_in_the_ending": 1, "outer_planes_before_relaxing": "Ti₂, TiAlC at 1.5 Å, Ti₂ at 2.9 Å", "on_the_relaxed_bare_face": "each element's outermost atom lies at a depth of 0.0 Å for Ti, 1.3 Å for C and 1.3 Å for Al", "note": "The lattice lengths are the unstrained crystal's, and the bare levels the strained film's.", "bare_work_function_eV": 3.3}, "fit": "3 cells of Ti₃AlC(110) on 1 of MgTe₂O₅(001), with [1-11] along [100], in 76.4 Å² and 172 atoms; the film is strained by +3.8% and +0.1% in the plane and −1.3% along its normal", "values": {"electron_barrier_eV": 1.18, "hole_barrier_eV": 2.09, "work_of_separation_J_per_m2": 5.25, "shortest_distance_across_A": 1.85, "interface_dipole_eV": 0.27}, "standard_errors": {}, "definitions": {"electron_barrier_eV": "The substrate's conduction edge less the Fermi level.", "hole_barrier_eV": "The Fermi level less the substrate's valence edge.", "work_of_separation_J_per_m2": "The energy to part the interface into two relaxed slabs, with the film still strained.", "shortest_distance_across_A": "The shortest distance between an atom of the substrate and one of the film.", "interface_dipole_eV": "How far joining raises the film's levels against the substrate's, from where a common vacuum level puts them."}, "search": ["the learned potential PET-MAD, with D3's dispersion, relaxed 32 placings of 3 pairs of endings, and has a work of separation of 5.47 J/m² for this one", "MgTe₂O₅ ends, before relaxing and in one cell of its face, in Te₂O₂, O₂ at 1.1 Å, Mg₂O₂ at 1.5 Å, O₂ at 1.8 Å (the cut goes through a plane of Te₄O₂, and leaves it partly filled, with Te₂O₂)", "Ti₃AlC ends, before relaxing and in one cell of its face, in Ti₂, TiAlC at 1.5 Å, Ti₂ at 2.9 Å"], "other_endings": ["in the same DFT with Ti₃AlC ending in Ti, TiAlC at 1.5 Å, Ti₂ at 2.9 Å (the cut goes through a plane of Ti₂, and leaves it partly filled, with Ti), which ranks 0.93 J/m² behind: electron barrier 1.07 eV, hole barrier 2.20 eV, dipole −0.11 eV and work of separation 4.22 J/m², with a bare work function of 2.81 eV for Ti₃AlC and Al–O nearest across (its joined cell's furthest atom, of O, moved 4.22 Å; less sure, for a rearranged joined cell and the start of a reaction or of mixing)"], "bonding": "shortest distance across 1.85 Å (Ti–O, the film's atom first); contacts within 1.17 times their covalent radii and 0.7 Å of both atoms' shortest: Ti–O 17.0 per nm² at 1.85–2.06 Å, Ti–Te 1.3 per nm² at 2.81 Å, Al–Te 1.3 per nm² at 2.95 Å", "structure": {"cell_A": [[7.217, 0.0, 0.0], [0.0, 10.587, 0.0], [0.0, 0.0, 44.8]], "symbols": "Te Te O O O O Mg Mg O O O O O O Te Te Te Te O O O O Mg Mg O O O O O O Te Te Te Te O O O O Mg Mg O O O O O O Te Te Te Te O O O O Mg Mg O O O O O O Te Te Te Te O O O O Mg Mg O O O O O O Te Te Te Te O O O O Mg Mg O O O O O O Te Te Te Te O O O O Mg Mg O O O O O O Te Te Ti Al C Ti Ti Ti Al C Ti Ti Ti Al C Ti Ti Ti Al C Ti Ti Ti Al C Ti Ti Ti Al C Ti Ti Ti Al C Ti Ti Ti Al C Ti Ti Ti Al C Ti Ti Ti Al C Ti Ti Ti Al C Ti Ti Ti Al C Ti Ti", "substrate_atoms": 112, "positions_from_the_learned_potential_A": [[4.75, 9.12, 6.52], [6.07, 3.82, 6.53], [6.33, 9.99, 6.87], [4.5, 4.7, 6.87], [4.92, 7.53, 7.52], [5.9, 2.23, 7.52], [0.07, 0.66, 8.06], [3.53, 5.96, 8.06], [0.08, 4.67, 7.74], [3.53, 9.96, 7.74], [1.46, 2.1, 8.27], [2.14, 7.39, 8.28], [2.52, 4.59, 9.11], [1.08, 9.88, 9.11], [0.97, 3.57, 9.29], [2.63, 8.86, 9.29], [6.29, 6.94, 9.38], [4.53, 1.65, 9.38], [4.69, 6.04, 9.72], [6.14, 0.74, 9.72], [5.9, 8.44, 10.45], [4.93, 3.15, 10.45], [0.02, 9.98, 10.87], [3.59, 4.69, 10.87], [0.02, 5.95, 10.84], [3.59, 0.65, 10.84], [2.18, 3.14, 11.26], [1.42, 8.43, 11.26], [1.07, 0.7, 12.05], [2.53, 5.99, 12.05], [2.65, 1.64, 12.31], [0.96, 6.93, 12.31], [4.57, 8.95, 12.38], [6.26, 3.65, 12.38], [6.14, 9.89, 12.64], [4.68, 4.6, 12.64], [4.99, 7.46, 13.43], [5.84, 2.17, 13.43], [0.0, 0.6, 13.83], [3.61, 5.89, 13.83], [0.0, 4.64, 13.83], [3.61, 9.94, 13.83], [1.38, 2.17, 14.22], [2.23, 7.46, 14.22], [2.53, 4.6, 15.02], [1.07, 9.89, 15.02], [0.96, 3.65, 15.28], [2.65, 8.95, 15.28], [6.26, 6.93, 15.34], [4.57, 1.64, 15.34], [4.68, 5.99, 15.61], [6.14, 0.7, 15.61], [5.84, 8.42, 16.4], [4.99, 3.13, 16.4], [0.0, 9.99, 16.8], [3.61, 4.7, 16.8], [0.0, 5.94, 16.8], [3.61, 0.65, 16.8], [2.23, 3.13, 17.19], [1.38, 8.42, 17.19], [1.07, 0.7, 17.98], [2.53, 5.99, 17.98], [2.65, 1.64, 18.25], [0.96, 6.93, 18.25], [4.57, 8.95, 18.31], [6.26, 3.65, 18.31], [6.14, 9.89, 18.58], [4.68, 4.6, 18.58], [4.99, 7.46, 19.37], [5.84, 2.17, 19.37], [0.0, 0.6, 19.76], [3.61, 5.89, 19.76], [0.0, 4.64, 19.76], [3.61, 9.94, 19.76], [1.38, 2.17, 20.16], [2.23, 7.46, 20.16], [2.53, 4.6, 20.95], [1.07, 9.89, 20.95], [0.96, 3.65, 21.22], [2.65, 8.95, 21.22], [6.26, 6.93, 21.28], [4.57, 1.64, 21.28], [4.69, 5.98, 21.58], [6.14, 0.66, 21.52], [5.69, 8.54, 22.28], [5.15, 3.11, 22.31], [7.2, 10.03, 22.72], [3.67, 4.61, 22.71], [0.1, 6.01, 22.67], [3.68, 0.53, 22.81], [2.44, 2.94, 22.95], [1.02, 8.46, 23.68], [1.08, 0.61, 24.07], [2.7, 6.13, 23.92], [2.69, 1.56, 24.18], [0.91, 6.67, 24.31], [4.68, 8.82, 24.08], [5.93, 2.99, 24.57], [5.98, 10.11, 24.41], [4.61, 4.34, 24.53], [5.46, 7.29, 24.8], [5.87, 3.1, 26.67], [0.29, 10.07, 25.68], [4.14, 6.0, 25.39], [0.24, 3.96, 24.45], [4.02, 0.54, 26.82], [0.82, 0.82, 27.11], [0.31, 5.93, 27.66], [4.27, 5.77, 27.35], [6.37, 9.05, 27.04], [2.18, 3.54, 26.81], [2.54, 8.44, 26.7], [2.46, 3.41, 38.28], [0.05, 5.18, 38.02], [3.67, 5.18, 38.17], [2.44, 6.09, 36.86], [4.89, 4.25, 36.86], [0.05, 5.17, 35.25], [2.46, 3.42, 35.36], [1.25, 6.94, 35.33], [4.86, 4.29, 33.88], [2.46, 6.06, 33.88], [2.49, 3.38, 32.49], [0.05, 5.19, 32.4], [3.67, 5.15, 32.44], [2.47, 5.96, 30.96], [4.89, 4.27, 30.96], [0.03, 5.23, 29.5], [2.52, 3.37, 29.64], [1.32, 7.03, 29.66], [4.77, 4.07, 27.97], [2.41, 6.03, 28.14], [4.87, 6.94, 38.28], [2.46, 8.7, 38.02], [6.07, 8.71, 38.17], [4.84, 9.62, 36.86], [0.08, 7.78, 36.86], [2.46, 8.7, 35.25], [4.86, 6.95, 35.36], [3.66, 10.47, 35.33], [0.05, 7.82, 33.88], [4.87, 9.59, 33.88], [4.85, 6.94, 32.49], [2.45, 8.72, 32.41], [6.05, 8.71, 32.45], [4.86, 9.56, 30.96], [7.22, 7.84, 30.98], [2.52, 8.74, 29.54], [4.84, 6.93, 29.66], [3.68, 10.51, 29.48], [0.04, 7.74, 28.12], [4.93, 9.95, 27.93], [0.06, 10.47, 38.28], [4.87, 1.65, 38.02], [1.26, 1.65, 38.17], [0.03, 2.57, 36.86], [2.48, 0.73, 36.86], [4.87, 1.64, 35.25], [0.05, 10.47, 35.36], [6.07, 3.41, 35.33], [2.46, 0.76, 33.88], [0.06, 2.53, 33.88], [0.03, 10.48, 32.46], [4.88, 1.65, 32.46], [1.26, 1.65, 32.43], [0.12, 2.57, 30.94], [2.46, 0.78, 30.96], [4.96, 1.61, 29.76], [0.06, 10.48, 29.67], [6.1, 3.41, 29.43], [2.59, 0.89, 27.95], [7.07, 2.27, 27.96]], "relaxed_positions_A": [[4.75, 9.12, 6.52], [6.07, 3.82, 6.53], [6.33, 9.99, 6.87], [4.5, 4.7, 6.87], [4.92, 7.53, 7.52], [5.9, 2.23, 7.52], [0.07, 0.66, 8.06], [3.53, 5.96, 8.06], [0.08, 4.67, 7.74], [3.53, 9.96, 7.74], [1.46, 2.1, 8.27], [2.14, 7.39, 8.28], [2.52, 4.59, 9.11], [1.08, 9.88, 9.11], [0.97, 3.57, 9.29], [2.63, 8.86, 9.29], [6.29, 6.94, 9.38], [4.53, 1.65, 9.38], [4.69, 6.04, 9.72], [6.14, 0.74, 9.72], [5.9, 8.44, 10.45], [4.93, 3.15, 10.45], [0.02, 9.98, 10.87], [3.59, 4.69, 10.87], [0.02, 5.95, 10.84], [3.59, 0.65, 10.84], [2.18, 3.14, 11.26], [1.42, 8.43, 11.26], [1.07, 0.7, 12.05], [2.53, 5.99, 12.05], [2.65, 1.64, 12.31], [0.96, 6.93, 12.31], [4.57, 8.95, 12.38], [6.26, 3.65, 12.38], [6.14, 9.89, 12.64], [4.68, 4.6, 12.64], [4.99, 7.46, 13.43], [5.84, 2.17, 13.43], [0.0, 0.6, 13.83], [3.61, 5.89, 13.83], [0.0, 4.64, 13.83], [3.61, 9.94, 13.83], [1.38, 2.17, 14.22], [2.23, 7.46, 14.22], [2.53, 4.6, 15.02], [1.07, 9.89, 15.02], [0.96, 3.65, 15.28], [2.65, 8.95, 15.28], [6.26, 6.93, 15.34], [4.57, 1.64, 15.34], [4.68, 5.99, 15.61], [6.14, 0.7, 15.61], [5.84, 8.42, 16.4], [4.99, 3.13, 16.4], [0.0, 9.99, 16.8], [3.61, 4.7, 16.8], [0.0, 5.94, 16.8], [3.61, 0.65, 16.8], [2.23, 3.13, 17.19], [1.38, 8.42, 17.19], [1.07, 0.7, 17.98], [2.53, 5.99, 17.98], [2.65, 1.64, 18.25], [0.96, 6.93, 18.25], [4.57, 8.95, 18.31], [6.26, 3.65, 18.31], [6.14, 9.89, 18.58], [4.68, 4.6, 18.58], [4.99, 7.46, 19.37], [5.84, 2.17, 19.37], [0.0, 0.6, 19.76], [3.61, 5.89, 19.76], [0.0, 4.64, 19.76], [3.61, 9.94, 19.76], [1.38, 2.17, 20.16], [2.23, 7.46, 20.16], [2.53, 4.6, 20.95], [1.07, 9.89, 20.95], [0.96, 3.65, 21.22], [2.65, 8.95, 21.22], [6.26, 6.93, 21.28], [4.57, 1.64, 21.28], [4.69, 5.98, 21.56], [6.13, 0.66, 21.51], [5.76, 8.47, 22.24], [5.13, 3.1, 22.31], [7.16, 9.94, 22.71], [3.68, 4.62, 22.7], [0.09, 5.93, 22.63], [3.64, 0.58, 22.79], [2.37, 2.97, 22.95], [1.22, 8.35, 23.3], [1.08, 0.61, 24.13], [2.68, 6.06, 23.94], [2.67, 1.6, 24.18], [0.93, 6.71, 24.18], [4.57, 8.85, 24.28], [5.93, 3.03, 24.63], [6.04, 10.01, 24.43], [4.56, 4.31, 24.56], [5.39, 7.28, 24.86], [5.8, 3.13, 26.7], [0.2, 10.27, 25.82], [4.09, 5.96, 25.44], [0.18, 4.06, 24.5], [3.91, 0.65, 26.82], [0.76, 0.93, 27.25], [0.33, 6.06, 27.73], [4.17, 5.76, 27.42], [6.29, 9.2, 27.14], [2.01, 3.66, 26.82], [2.43, 8.54, 26.74], [2.36, 3.54, 38.38], [-0.05, 5.31, 38.12], [3.57, 5.31, 38.28], [2.34, 6.23, 36.97], [4.79, 4.39, 36.97], [-0.05, 5.31, 35.36], [2.36, 3.55, 35.47], [1.15, 7.07, 35.44], [4.76, 4.42, 33.99], [2.36, 6.19, 33.99], [2.41, 3.5, 32.59], [-0.04, 5.31, 32.51], [3.58, 5.3, 32.54], [2.38, 6.08, 31.05], [4.8, 4.41, 31.05], [-0.1, 5.38, 29.54], [2.41, 3.48, 29.74], [1.23, 7.14, 29.75], [4.61, 3.99, 27.98], [2.34, 6.13, 28.16], [4.77, 7.07, 38.38], [2.36, 8.84, 38.12], [5.97, 8.84, 38.28], [4.74, 9.76, 36.97], [-0.02, 7.92, 36.97], [2.36, 8.83, 35.36], [4.76, 7.08, 35.47], [3.56, 10.6, 35.44], [-0.05, 7.95, 33.99], [4.77, 9.72, 33.99], [4.78, 7.06, 32.59], [2.36, 8.84, 32.53], [5.95, 8.85, 32.54], [4.7, 9.65, 31.06], [7.17, 8.0, 31.09], [2.41, 8.84, 29.53], [4.78, 7.08, 29.76], [3.56, 10.65, 29.51], [-0.06, 7.86, 28.18], [4.83, 10.1, 27.95], [-0.04, 10.6, 38.38], [4.76, 1.78, 38.12], [1.16, 1.78, 38.28], [-0.07, 2.7, 36.97], [2.38, 0.86, 36.97], [4.76, 1.78, 35.36], [-0.05, 10.61, 35.47], [5.97, 3.54, 35.44], [2.36, 0.89, 33.99], [-0.05, 2.66, 33.99], [-0.09, 10.64, 32.58], [4.77, 1.79, 32.54], [1.15, 1.78, 32.52], [0.0, 2.76, 31.05], [2.34, 0.82, 31.07], [4.86, 1.74, 29.83], [-0.08, 10.59, 29.77], [5.98, 3.56, 29.47], [2.57, 1.14, 28.0], [7.01, 2.38, 28.06]], "largest_force_eV_per_A": 0.089}, "notes_on_the_results": {"warnings": ["MgTe₂O₅'s bare levels, and so the dipole, are those of its partly filled plane, and may be far from a real surface's. So may the line-up, where the crystals hardly bond.", "The joined cell has rearranged, moving an atom of O in MgTe₂O₅ by 2.9 Å, and another search could end elsewhere.", "The crystals have begun to react or mix, and the values include that. These atoms have lost at least half of their shortest bonds to their own crystal, and are bonded to the other: 1 O of MgTe₂O₅ (from Mg to Ti), 5 O of MgTe₂O₅ (from Te to Ti) and 2 Te of MgTe₂O₅ (from O to Ti)."]}, "run_times": ["structure search with the learned potential PET-MAD and D3 (172 atoms): 569 s on 16 vCPUs (Intel Xeon).", "r²SCAN+rVV10 potentials and edges of a bulk crystal in our DFT code (32 atoms): 8 s on 16 vCPUs (AMD EPYC).", "HSE06 band edges of a bulk crystal in our DFT code (32 atoms): 12 s on 60 vCPUs (AMD EPYC).", "r²SCAN+rVV10 relaxation of a slab in our DFT code, 5 runs (60 to 172 atoms): 57 to 711 s each on 16 vCPUs (AMD EPYC, Intel Xeon).", "r²SCAN+rVV10 single point of a slab in our DFT code, 2 runs (172 atoms): 262 to 321 s each on 60 vCPUs (AMD EPYC).", "r²SCAN+rVV10 single point of a slab in our DFT code, 3 runs (60 to 112 atoms): 52 to 139 s each on 16 vCPUs (AMD EPYC)."]}